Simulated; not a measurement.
{"title": "Ordered monolayers of R–C≡CH (R = 1H,1H,2H,2H-perfluorodecyl) on Ge(111), with one H on each top Ge atom", "method": "Plane-wave PAW DFT in VASP 6.6.1, at 0 K with no vibrations. rev-vdW-DF2 relaxed the structures, and r²SCAN+rVV10, optB88-vdW and BEEF-vdW are single points on those. The three vdW-DFs use VASP's recommended PAW datasets at 500 eV, and r²SCAN+rVV10 harder ones at 600 eV. The single points have real-space projectors, a dipole correction and on a metal a finer mesh of k-points than the relaxations. Smearing is Gaussian, of 0.15 eV on a metal and otherwise 0.03, and energies are extrapolated to none. At each density, rigid molecules with extended chains were packed from random starts, the learned potential PET-MAD-S with D3 relaxed and varied the best of those, and DFT relaxed the lowest few. The free molecule is the lowest of up to four conformers, with its chain extended.", "known_errors": "This kind of calculation missed our marks against measured monolayers, each of which was compared at its measured density, or else at the one with the lowest energy per molecule. For 33 layers the change of work function was off by 0.5 to 0.6 eV (69 to 87%, by the functional), mostly too negative, which is about as poor as guessing one value. Only 8 of those were measured from a clean face, and there rev-vdW-DF2 was off by 0.4 eV (56%). The tilts of 22 were off by 23° (109%), mostly too large. The thicknesses of 13 were off by 18%, and the densities of 18 by 19%, both mostly too small. The energies are unchecked. A second, harder search of 55 random layers found a packing over 0.1 eV lower for 3 of them, by up to 0.3 eV (16%). It moved their changes of work function, which depend strongly on the packing, by about 0.14 eV (12%) on average, and by up to 1.6 eV. Finer k-points moved 16 layers' energies by at most 0.02 eV (0.3% on average). The layer is a perfect crystal with at most three molecules in its cell, on a flat face. So small a cell can space the heads unevenly, which overstates a layer's crowding. A real layer has disordered chains, domains and pinholes, and may rebuild the face, as thiolates do on Cu, Ag and Au by binding adatoms. The search started from the stated form of the head, with acidic protons free to move, so another form may be lower. No barrier to forming the layer, or to its falling apart, was calculated. The energies leave out the entropy that a gas loses on binding, and any solvent, so they don't by themselves say which density forms. ", "face": {"name": "Ge(111), with one H on each top Ge atom", "made": "The slab was cut from the bulk crystal, with 3 bilayers and an H-capped back. The lowest bilayer and its H are held. It keeps the lattice constants of r²SCAN+rVV10, and was relaxed again in each layer's own cell."}, "molecule": {"formula": "C₁₂H₅F₁₇", "smiles": "C#CCCC(F)(F)C(F)(F)C(F)(F)C(F)(F)C(F)(F)C(F)(F)C(F)(F)C(F)(F)F", "R": "1H,1H,2H,2H-perfluorodecyl"}, "equation": "Ge–H* + R–C≡CH → Ge–CH=CHR*", "notation": "* marks what is on the face, and a negative energy is downhill from the clean face and the gas. A tilt is from the face's normal, and the thickness runs from the clean face's highest atom to each molecule's highest, both other than H, and is averaged over the cell's molecules. The change of work function is that of the vacuum level over the face, against that under the slab. It leaves out band bending.", "layers": [{"molecules_per_nm²": 3.61, "area_per_molecule_Å²": 27.7, "molecules_in_the_cell": 2, "k_points": "2×3", "energy_of_the_equation_per_molecule_eV": {"rev-vdW-DF2": -2.49, "r²SCAN+rVV10": -2.8, "optB88-vdW": -3.03, "BEEF-vdW": -2.55}, "energy_per_area_in_rev-vdW-DF2_eV_per_nm²": -9.0, "change_of_work_function_eV": {"rev-vdW-DF2": 0.78, "r²SCAN+rVV10": 0.78, "optB88-vdW": 0.78, "BEEF-vdW": 0.8}, "tilt_of_each_tail_degrees": [30, 31], "thickness_Å": 15.0, "gauche_bonds_within_the_cell's_tails": 0, "each_molecule's_bonds_to_the_face_Å": ["C–Ge 1.96", "C–Ge 1.96"], "packings_relaxed_with_the_potential": 80, "DFT's_other_packings_above_it_eV_per_molecule": [0.0, 0.01]}, {"molecules_per_nm²": 2.89, "area_per_molecule_Å²": 34.6, "molecules_in_the_cell": 2, "k_points": "2×3", "energy_of_the_equation_per_molecule_eV": {"rev-vdW-DF2": -2.56, "r²SCAN+rVV10": -2.83, "optB88-vdW": -3.06, "BEEF-vdW": -2.65}, "energy_per_area_in_rev-vdW-DF2_eV_per_nm²": -7.4, "change_of_work_function_eV": {"rev-vdW-DF2": 0.92, "r²SCAN+rVV10": 0.92, "optB88-vdW": 0.91, "BEEF-vdW": 0.93}, "tilt_of_each_tail_degrees": [46, 46], "thickness_Å": 13.2, "gauche_bonds_within_the_cell's_tails": 0, "each_molecule's_bonds_to_the_face_Å": ["C–Ge 1.96", "C–Ge 1.96"], "packings_relaxed_with_the_potential": 80, "DFT's_other_packings_above_it_eV_per_molecule": [0.06, 0.13]}, {"molecules_per_nm²": 2.41, "area_per_molecule_Å²": 41.6, "molecules_in_the_cell": 1, "k_points": "3×3", "energy_of_the_equation_per_molecule_eV": {"rev-vdW-DF2": -2.41, "r²SCAN+rVV10": -2.65, "optB88-vdW": -2.87, "BEEF-vdW": -2.46}, "energy_per_area_in_rev-vdW-DF2_eV_per_nm²": -5.8, "change_of_work_function_eV": {"rev-vdW-DF2": 0.63, "r²SCAN+rVV10": 0.64, "optB88-vdW": 0.64, "BEEF-vdW": 0.65}, "tilt_of_each_tail_degrees": [54], "thickness_Å": 11.8, "gauche_bonds_within_the_cell's_tails": 0, "each_molecule's_bonds_to_the_face_Å": ["C–Ge 1.95"], "packings_relaxed_with_the_potential": 53, "DFT's_other_packings_above_it_eV_per_molecule": [0.05, 0.09]}], "between_the_densities": {"molecules_per_nm²_with_the_lowest_energy_per_molecule": {"rev-vdW-DF2": 2.89, "r²SCAN+rVV10": 2.89, "optB88-vdW": 2.89, "BEEF-vdW": 2.89}, "one_density_is_within_0.05_eV_of_the_lowest_in_every_method": true, "energy_of_each_added_molecule_eV": {"from 2.41 to 2.89 per nm²": {"rev-vdW-DF2": -3.3, "r²SCAN+rVV10": -3.8, "optB88-vdW": -4.0, "BEEF-vdW": -3.6}, "from 2.89 to 3.61 per nm²": {"rev-vdW-DF2": -2.2, "r²SCAN+rVV10": -2.7, "optB88-vdW": -2.9, "BEEF-vdW": -2.2}}, "note": "An added molecule's energy is a small difference between two layers, which magnifies their errors several times."}, "structure_of_one_layer": {"molecules_per_nm²": 2.89, "cell_Å": [[-10.0, -3.464, 0.0], [0.0, -6.928, 0.0], [0.0, 0.0, 48.0]], "atoms_Å": ["Ge -4.00 -6.93 2.54 held", "H -4.00 -6.93 1.00 held", "Ge -8.00 -4.62 3.36 held", "Ge -8.00 -4.62 5.82", "Ge -6.00 -5.77 6.66", "Ge -5.99 -5.76 9.12", "Ge -4.00 -6.94 9.90", "H -4.01 -6.98 11.47", "Ge 0.00 0.00 2.54 held", "H 0.00 0.00 1.00 held", "Ge -4.00 -4.62 3.36 held", "Ge -4.00 -4.62 5.81", "Ge -2.00 -5.77 6.65", "Ge -2.00 -5.76 9.12", "Ge -10.00 -3.47 9.89", "H -10.04 -3.51 11.45", "Ge -2.00 -3.46 2.54 held", "H -2.00 -3.46 1.00 held", "Ge -6.00 -8.08 3.36 held", "Ge -6.00 -8.08 5.82", "Ge -4.00 -2.31 6.64", "Ge -3.98 -2.31 9.09", "Ge -2.00 -3.46 9.95", "Ge -8.00 -6.93 2.54 held", "H -8.00 -6.93 1.00 held", "Ge -2.00 -1.15 3.36 held", "Ge -1.99 -1.15 5.81", "Ge -10.00 -5.78 6.66", "Ge -10.00 -5.78 9.12", "Ge -7.99 -6.92 9.94", "H -8.00 -6.91 11.50", "Ge -6.00 -3.46 2.54 held", "H -6.00 -3.46 1.00 held", "Ge 0.00 -4.62 3.36 held", "Ge -9.99 -8.08 5.82", "Ge -8.00 -9.24 6.67", "Ge -7.98 -9.23 9.13", "Ge -5.98 -3.45 9.94", "C -6.02 -3.49 11.90", "C -7.07 -3.03 12.59", "C -7.27 -3.17 14.07", "C -8.37 -4.22 14.32", "C -8.83 -4.21 15.76", "F -9.46 -3.01 16.05", "F -7.74 -4.30 16.61", "C -9.82 -5.36 16.12", "F -10.96 -5.17 15.37", "F -9.25 -6.55 15.73", "C -10.22 -5.47 17.63", "F -9.08 -5.66 18.36", "F -10.80 -4.30 18.00", "C -11.21 -6.65 17.98", "F -12.36 -6.46 17.26", "F -10.63 -7.82 17.60", "C -11.58 -6.75 19.51", "F -10.43 -6.92 20.22", "F -12.17 -5.58 19.88", "C -12.55 -7.93 19.86", "F -13.70 -7.78 19.15", "F -11.95 -9.11 19.51", "C -12.93 -8.03 21.38", "F -11.79 -8.17 22.13", "F -13.57 -6.88 21.76", "C -13.87 -9.22 21.75", "F -15.03 -9.15 21.07", "F -14.13 -9.17 23.07", "F -13.27 -10.41 21.48", "H -5.17 -3.96 12.42", "H -7.90 -2.56 12.06", "H -7.60 -2.20 14.50", "H -6.34 -3.47 14.58", "H -9.25 -4.03 13.69", "H -7.99 -5.23 14.07", "C -2.18 -3.48 11.90", "C -2.03 -4.60 12.63", "C -2.34 -4.73 14.09", "C -3.35 -5.87 14.32", "C -3.81 -5.90 15.76", "F -4.47 -4.72 16.07", "F -2.73 -6.00 16.60", "C -4.79 -7.08 16.09", "F -5.92 -6.90 15.32", "F -4.19 -8.25 15.69", "C -5.20 -7.20 17.60", "F -4.06 -7.39 18.33", "F -5.79 -6.03 17.97", "C -6.18 -8.38 17.94", "F -7.33 -8.22 17.21", "F -5.58 -9.56 17.57", "C -6.56 -8.47 19.46", "F -5.41 -8.60 20.19", "F -7.18 -7.30 19.81", "C -7.51 -9.65 19.84", "F -8.67 -9.53 19.13", "F -6.91 -10.83 19.51", "C -7.89 -9.71 21.37", "F -6.74 -9.85 22.10", "F -8.51 -8.55 21.73", "C -8.84 -10.89 21.77", "F -10.02 -10.80 21.12", "F -9.07 -10.80 23.10", "F -8.28 -12.09 21.51", "H -2.53 -2.56 12.38", "H -1.70 -5.53 12.14", "H -2.73 -3.78 14.49", "H -1.42 -4.96 14.66", "H -4.24 -5.74 13.68", "H -2.90 -6.84 14.07"]}, "run_times": ["rev-vdW-DF2 relaxation of a molecule in VASP, with the learned potential PET-MAD-S choosing the steps (34 atoms): 715 s on 32 vCPUs (AMD EPYC).", "single points of a molecule in VASP, in rev-vdW-DF2, optB88-vdW, BEEF-vdW (34 atoms): 3,075 s on 32 vCPUs (AMD EPYC).", "single points of a molecule in VASP, in r²SCAN+rVV10 (34 atoms): 609 s on 32 vCPUs (AMD EPYC).", "single points of a molecule in VASP, in rev-vdW-DF2, optB88-vdW (34 atoms): 1,267 s on 32 vCPUs (AMD EPYC).", "search over packings with the learned potential PET-MAD-S and D3, 2 runs (100 to 108 atoms): 686 to 852 s each on 32 vCPUs (AMD EPYC).", "rev-vdW-DF2 relaxation in VASP, with the learned potential PET-MAD-S choosing the steps, 9 runs (58 to 108 atoms): 915 to 3,054 s each on 32 vCPUs (AMD EPYC, Intel Xeon).", "rev-vdW-DF2 relaxation in VASP, with the learned potential PET-MAD-S choosing the steps, 6 runs (24 to 40 atoms): 350 to 707 s each on 16 vCPUs (AMD EPYC).", "single points in VASP, in rev-vdW-DF2, optB88-vdW, BEEF-vdW, 3 runs (58 to 108 atoms): 930 to 2,161 s each on 32 vCPUs (AMD EPYC, Intel Xeon).", "single points in VASP, in r²SCAN+rVV10, 6 runs (24 to 108 atoms): 742 to 1,897 s each on 32 vCPUs (AMD EPYC, Intel Xeon).", "single points in VASP, in rev-vdW-DF2, with spin, 3 runs (58 to 108 atoms): 612 to 2,099 s each on 32 vCPUs (AMD EPYC, Intel Xeon).", "single points in VASP, in rev-vdW-DF2, optB88-vdW, BEEF-vdW, 3 runs (24 to 40 atoms): 946 to 1,892 s each on 16 vCPUs (AMD EPYC).", "search over packings with the learned potential PET-MAD-S and D3 (58 atoms): 287 s on 16 vCPUs (AMD EPYC)."]}